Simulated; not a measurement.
{"series": "Adsorption of SiH3 on monoclinic HfO₂(-111)", "what_changes": "how the surface is ended", "about": "These values are gathered from the members' own records, and the series may have further members that aren't given here. A pair of members is compared in the methods that have both. The methods disagree on it if two put it in opposite orders, each by more than any stated margin, and it's otherwise too close to tell if one is within that margin. Signs are counted likewise. A percentage is null where the mean size is within the margin. Agreement between methods doesn't show that they're right.", "quantities": [{"quantity": "adsorption energy, in eV", "methods_and_checks": ["Plane-wave PAW DFT, with one adsorbate in a periodic slab's cell. A learned potential proposed the poses, r²SCAN+rVV10 relaxed the best, and the other functionals took its lowest structure, which they relaxed again on metals and left as it was elsewhere, so another form may be lower in them. Each value is for the lowest structure found in which the adsorbate stays whole, counted from the clean slab and the free adsorbate, and is negative for binding. A member that reacted in every start, or in effect in its lowest structure, is missing. Reactions weren't searched for and no barrier was calculated, so a member with no remark on a lower product may be only metastable too. Members can also differ in their cell, as each one's coverage shows, and unlike surfaces in their slab's thickness and in how fully they're ended."], "members": [{"member": "bare monoclinic HfO₂(-111)", "note": "0.8 per nm²; Si bonded to the surface's O at 1.65 Å; its class is unchecked against measurements", "r²SCAN+rVV10": -1.52, "rev-vdW-DF2": -1.39, "RPBE-D3": -1.16, "HSE06-D3": -1.63, "ωB97M-V": -1.6}, {"member": "fluorinated monoclinic HfO₂(-111), with 18.3 F per nm²", "note": "0.8 per nm²; Si bonded to the surface's F at 1.67 Å, with 1 Hf–F bond of the slab opened; counted from a metastable form of the clean slab; its class is unchecked against measurements", "r²SCAN+rVV10": -0.92, "rev-vdW-DF2": -1.0, "RPBE-D3": -0.91, "HSE06-D3": -1.07, "ωB97M-V": -0.93}, {"member": "hydroxylated monoclinic HfO₂(-111), with 2.3 terminal OH and 2.3 bridging OH per nm²", "note": "0.8 per nm²; Si bonded to the surface's O at 1.73 Å; its class is unchecked against measurements", "r²SCAN+rVV10": -1.06, "rev-vdW-DF2": -0.86, "RPBE-D3": -0.5, "HSE06-D3": -1.22, "ωB97M-V": -0.97}], "agreement": {"margin": 0.05, "all methods": {"on_each_member's_sign": {"agree": 3, "disagree": 0}, "on_each_pair's_order": {"agree": 2, "disagree": 1}}, "rev-vdW-DF2 against r²SCAN+rVV10": {"on_each_member's_sign": {"agree": 3, "disagree": 0}, "on_each_pair's_order": {"agree": 2, "disagree": 1}, "mean_difference": 0.0833, "mean_absolute_difference_as_percent_of_the_mean_size": 11.7, "mean_absolute_difference_in_changes_between_members_as_percent_of_their_mean_size": 46.7}, "RPBE-D3 against r²SCAN+rVV10": {"on_each_member's_sign": {"agree": 3, "disagree": 0}, "on_each_pair's_order": {"agree": 2, "disagree": 1}, "mean_difference": 0.31, "mean_absolute_difference_as_percent_of_the_mean_size": 26.6, "mean_absolute_difference_in_changes_between_members_as_percent_of_their_mean_size": 91.7}, "HSE06-D3 against r²SCAN+rVV10": {"on_each_member's_sign": {"agree": 3, "disagree": 0}, "on_each_pair's_order": {"agree": 3, "disagree": 0}, "mean_difference": -0.14, "mean_absolute_difference_as_percent_of_the_mean_size": 12.0, "mean_absolute_difference_in_changes_between_members_as_percent_of_their_mean_size": 8.3}, "ωB97M-V against r²SCAN+rVV10": {"on_each_member's_sign": {"agree": 3, "disagree": 0}, "on_each_pair's_order": {"agree": 2, "disagree": 0, "too_close_to_tell": 1}, "mean_difference": 0.0, "mean_absolute_difference_as_percent_of_the_mean_size": 5.1, "mean_absolute_difference_in_changes_between_members_as_percent_of_their_mean_size": 28.3}}}]}